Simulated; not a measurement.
{"formula": "Ra2ZnP2", "space_group": "Ibam", "property": "Bader charges", "method": {"name": "r²SCAN+rVV10, with Bader's analysis of the density", "program": "our DFT code", "known_error": "In our tests on over 100 crystals, our DFT code's and VASP's mean charges of an element differed by 0.01 e in the median, and by about 0.3 e at most, in perchlorates, where our DFT code's match a calculation with all the electrons."}, "notes": ["A Bader charge is not an oxidation state: in a salt it's usually smaller, and in an alloy it also counts how the atoms share the space.", "Our own script averages the atoms' charges, and gives any maximum of the density on a bond between two like atoms of a non-metal or metalloid to those atoms.", "The values leave out spin–orbit coupling.", "The remaining notes are on the crystal's structure and ground state.", "Nearly all the compounds of Ra from which the hull is built are copies of like elements' compounds, so a missing competing phase is likelier than usual."], "caution": "The crystal's structure or ground state is in some doubt; see the notes after the results.", "values": {"mean_charges_e": {"Ra": 1.34, "Zn": 0.47, "P": -1.58}, "mean_basin_volumes_Å3": {"Ra": 33.1, "Zn": 13.7, "P": 35.6}}, "structure": {"cell": {"a": 6.914, "b": 13.519, "c": 6.468}, "sites": [["Ra", "8j", 0.1915, 0.3595, 0], ["Zn", "4a", 0, 0, 0.25], ["P", "8j", 0.1922, 0.1023, 0]], "relaxed_in": "r²SCAN+rVV10", "starting_structure": "a guess, made by putting other elements into another crystal's structure, with its cell estimated from like compounds, by learned potentials and a fit to DFT's volumes"}, "ground_state": {"method": "r²SCAN+rVV10", "program": "our DFT code", "energy_above_hull_meV_per_atom": 0, "magnetic_order": "none"}, "notes_on_the_results": {"notes": ["The remaining notes are on the crystal's structure and ground state.", "At its size, the gap in r²SCAN+rVV10 is typically 20 to 40% too narrow, by our tests, and can be under half the real one."]}, "run_times": {"this_property": ["Our DFT code, r²SCAN+rVV10 single point with Bader charges (10 atoms, 128 k-points): 25 s on 4 vCPUs (AMD EPYC)."]}}